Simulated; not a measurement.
{"formula": "Ra2Cd(PO4)(P2O7)", "space_group": "Imm2", "property": "magnetic ground state among collinear orders", "method": {"name": "r²SCAN", "program": "dft", "known_error": "On insulators without a U in our tests, it told rightly whether a magnet has a net moment or is an antiferromagnet in 124 of 135, missed measured ordered moments by 0.4 μB on average, and gave an order to 9 of 22 that really have none."}, "notes": ["The moments are spins alone, and a site's is that within a sphere whose radius is about 0.4 of its atom's shortest bond.", "A label such as O2 counts that element's sites, in the structure's order.", "The values with spin–orbit coupling rest on a further run, with no atom moved and the spins started along c. All the others leave it out.", "Nearly all the compounds of Ra from which the hull is built are copies of like elements' compounds, so a missing competing phase is likelier than usual.", "Where the moments lie on non-metals, the gap in r²SCAN can be far narrower than a hybrid functional's."], "caution": "Some of these results are doubtful; see the notes after them.", "values": {"magnetic_order": "ferromagnetic", "kind_of_order_is_decided_in_this_method": false, "net_moment_μB_per_formula_unit": 1.0, "magnetisation_T": 0.046, "site_moments_μB": {"O2": 0.04, "O3": 0.34}, "with_spin_orbit": {"sizes_of_spin_moments_μB": {"O": {"from": 0.0, "to": 0.34}}, "net_spin_moment_μB_per_formula_unit": 1.0}, "without_it_on_the_same_k_points": {"sizes_of_spin_moments_μB": {"O": {"from": 0.0, "to": 0.34}}, "net_spin_moment_μB_per_formula_unit": 1.0}, "list_of_orders": [{"order": "spins opposed in none of the O3–O3 pairs at 5.66 Å, half at 5.90 Å and all at 7.41 Å", "energy_meV_per_magnetic_atom": 0.0}, {"order": "parallel spins", "energy_meV_per_magnetic_atom": 0}, {"order": "spins opposed in all of the O3–O3 pairs at 5.66 Å, half at 5.90 Å and all at 7.41 Å", "energy_meV_per_magnetic_atom": 0.0}, {"order": "spins opposed in none of the O3–O3 pairs at 5.66 Å, all at 5.90 Å and none at 7.41 Å", "energy_meV_per_magnetic_atom": 0.1}]}, "structure": {"cell": {"a": 5.659, "b": 12.032, "c": 7.409}, "sites": [["Ra", "4d", 0, 0.3018, 0], ["Cd", "2a", 0, 0, 0.2283], ["P", "2a", 0, 0, 0.6351], ["P", "4d", 0, 0.38, 0.5326], ["O", "2b", 0, 0.5, 0.4339], ["O", "4c", 0.2175, 0, 0.5115], ["O", "4d", 0, 0.0994, 0.766], ["O", "4d", 0, 0.2923, 0.3878], ["O", "8e", 0.2212, 0.3737, 0.6515]], "relaxed_in": "r²SCAN", "starting_structure": "a guess, made by putting other elements into another crystal's structure, with its cell estimated from like compounds, by learned potentials and a fit to DFT's volumes"}, "ground_state": {"method": "r²SCAN", "program": "dft", "energy_above_hull_meV_per_atom": 49}, "notes_on_the_results": {"notes": ["By their coarse meshes of k-points, the list's energies can be several meV off.", "The lowest orders that were compared lie within 1 meV per magnetic atom of each other, so in this method the crystal would order only below about 10 K, if at all, unless other pairs of spins couple more strongly.", "The magnetic order is undecided, since the lowest states are too close to rank with confidence. One of them has opposed spins and no net moment, and the values are for another.", "This is the lowest state found from 11 collinear starts. The list's distances and energies, per magnetic atom, are from rougher runs with fewer k-points, on the structure relaxed from parallel spins. With the full k-points, and relaxed only where that promised a gain, the best other state lies within 0.1 meV per magnetic atom of it. The list leaves out further states, from +0.1 up. The atoms that count as magnetic here are 2/11 of the O."]}}